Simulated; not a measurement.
{"formula": "AgRhSnS4", "space_group": "Imma", "property": "lattice thermal conductivity", "of": {"temperature_K": 600}, "method": {"name": "the phonons' Boltzmann equation with three-phonon, four-phonon and isotope scattering, and wave-like tunnelling between branches, on forces from r²SCAN", "program": "The DFT code, phono3py 4.13 and FourPhonon 1.3, with our own scripts for the force constants", "known_error": "In our test of r²SCAN near 300 K on 44 crystals that are bonded in three dimensions, it lay typically 13% above single crystals' measured values and 50% above polycrystals', and one in ten was off by a factor of 2."}, "notes": ["The crystal is taken as perfectly ordered, and any mixing of its elements on one kind of site, as in a solid solution, would usually lower the conductivity, and greatly if their masses differ widely.", "The conductivity is a mean over directions, for the perfect lattice as it is at 0 K, whether or not that survives to this temperature.", "The force constants were fitted to the forces in 100 randomly displaced supercells, with Born charges found by perturbation theory with r²SCAN.", "The strongest bonds set the cubic forces' share, which says little of a loosely held atom.", "The carriers' medians are weighted by the heat that each mode carries, and that of the free path needn't be the product of the other two. These medians follow whichever modes still carry the heat, so more scattering can raise them.", "Branches are counted from the lowest at each wavevector.", "The phonons' mesh has 630 wavevectors, and a listed mode's share of the heat is that of all its equivalent wavevectors together. The modes nearest Γ also stand for the longer waves that the mesh misses, so their shares, and those of the lowest frequencies, depend on the mesh.", "Tunnelling between branches is in the conductivity, and is left out of the shares of the heat and of the medians.", "An element's sites are numbered in the order in which the structure lists them.", "Wavevectors q are in the reciprocal axes of the conventional cell.", "The values leave out spin–orbit coupling.", "The remaining notes are on the crystal's structure and ground state.", "r²SCAN puts Cu's and Ag's filled d levels too high, so such a compound's gap is typically 0.6 to 1.1 eV too narrow, and can close."], "structure": {"cell": {"a": 7.308, "b": 7.472, "c": 10.41}, "sites": [["Ag", "4e", 0, 0.25, 0.6405], ["Rh", "4c", 0.25, 0.25, 0.25], ["Sn", "4a", 0, 0, 0], ["S", "8h", 0, 0.041, 0.2434], ["S", "8i", 0.242, 0.25, 0.0204]], "relaxed_in": "r²SCAN", "starting_structure": "a guess, made by putting other elements into another crystal's structure, and relaxing or resizing it with learned potentials"}, "values": {"conductivity_W_per_m_K": 2.2, "conductivity_by_axis_W_per_m_K": {"a": 2.3, "b": 2.2, "c": 2.0}, "isotopically_pure_conductivity_W_per_m_K": 2.2, "conductivity_in_100_nm_grains_W_per_m_K": 1.5, "conductivity_by_axis_within_one_100_nm_grain_W_per_m_K": {"a": 1.6, "b": 1.6, "c": 1.4}, "frequency_below_which_heat_is_carried_in_100_nm_grains_cm-1": {"50%": 49, "90%": 197}, "percent_of_heat_by_the_lowest_three_branches_in_100_nm_grains": 60, "lattice_thermal_diffusivity_mm2_per_s": 1.1, "isochoric_heat_capacity_MJ_per_m3_K": 1.98, "heat_carriers": {"median_free_path_nm": 31, "median_speed_km_per_s": 2.3, "median_lifetime_ps": 11, "percent_of_heat_capacity_that_carries_half_the_heat": 0.54}, "frequency_below_which_heat_is_carried_cm-1": {"50%": 38, "90%": 139}, "percent_of_heat_by_frequency_cm-1": {"0 to 25": 29, "25 to 50": 36, "50 to 75": 8, "75 to 100": 4, "100 to 125": 9, "125 to 150": 4, "150 to 175": 2, "175 to 200": 1, "200 to 225": 2, "over 225": 4}, "percent_of_heat_by_branch": {"1": 25, "2": 30, "3": 17, "4": 1, "5": 0, "6": 0, "7 to 42": 26}, "modes_that_carry_the_most_heat": [{"branch": 2, "at": "q = (1/9, 0, 0)", "equivalent_wavevectors": 2, "frequency_cm-1": 15, "speed_km_per_s": 2.9, "lifetime_ps": 120, "percent_of_heat": 3.5}, {"branch": 2, "at": "q = (0, 0, 1/5)", "equivalent_wavevectors": 2, "frequency_cm-1": 18, "speed_km_per_s": 2.7, "lifetime_ps": 87, "percent_of_heat": 3.1}, {"branch": 3, "at": "q = (0, 0, 1/5)", "equivalent_wavevectors": 2, "frequency_cm-1": 30, "speed_km_per_s": 4.5, "lifetime_ps": 29, "percent_of_heat": 2.9}, {"branch": 3, "at": "q = (0, 1/7, 0)", "equivalent_wavevectors": 2, "frequency_cm-1": 32, "speed_km_per_s": 4.9, "lifetime_ps": 24, "percent_of_heat": 2.7}, {"branch": 2, "at": "q = (1/9, 1/7, 1/5)", "equivalent_wavevectors": 8, "frequency_cm-1": 28, "speed_km_per_s": 2.5, "lifetime_ps": 25, "percent_of_heat": 2.2}, {"branch": 2, "at": "q = (0, 1/7, 1/5)", "equivalent_wavevectors": 4, "frequency_cm-1": 22, "speed_km_per_s": 2.3, "lifetime_ps": 52, "percent_of_heat": 2.2}, {"branch": 3, "at": "q = (1/9, 0, 0)", "equivalent_wavevectors": 2, "frequency_cm-1": 25, "speed_km_per_s": 4.7, "lifetime_ps": 28, "percent_of_heat": 2.1}, {"branch": 1, "at": "q = (1/9, 1/7, 1/5)", "equivalent_wavevectors": 8, "frequency_cm-1": 23, "speed_km_per_s": 2.2, "lifetime_ps": 30, "percent_of_heat": 2.0}], "heat_capacity_weighted_anharmonic_linewidth_percent_of_frequency": 3.2, "cubic_forces_at_classical_thermal_displacements_percent_of_harmonic": 23, "four_phonon_percent_of_heat_carrying_phonons_scattering": 13, "tunnelling_percent_of_conductivity": 9}, "ground_state": {"method": "r²SCAN", "program": "dft", "energy_above_hull_meV_per_atom": 0, "magnetic_order": "none"}, "notes_on_the_results": {"notes": ["The conductivity would be 15% higher without four-phonon scattering, and unchanged in the relaxation-time approximation.", "Our own correction for the longest sound waves, which phono3py's mesh samples poorly, gives 14% of the conductivity.", "The grains' walls are taken to scatter every phonon. The conductivity in grains includes 0.20 W/(m K) of tunnelling, which was calculated again with the walls' scattering added to the modes' widths. The values by axis within one grain include tunnelling.", "Tunnelling isn't calculated again for the mean values without four-phonon scattering and with one isotope of each element, but is held at 0.20 W/(m K).", "By the fitted force constants, the lowest optical mode at Γ is 74 cm⁻¹, moving the atoms mostly along a, with 98% of its kinetic energy on Ag; and the lowest mode of the waves that double the cell, at q = (1/2, 0, 1/2), is 42 cm⁻¹, moving the atoms mostly along b, with 40% of its kinetic energy on Sn, 31% on Ag and 21% on S (14% on S2). A mode can be low because its atoms are heavy, so these shares needn't show which atom is held most loosely.", "A separate calculation of its harmonic spectrum, by frozen waves, found no imaginary mode at its own wavevectors."]}, "run_times": {"this_property": ["Drawing of randomly displaced supercells: 1 s on 4 vCPUs (AMD EPYC).", "r²SCAN single point, 104 runs: from 7 s (42 atoms, 9 k-points) to 27 s (42 atoms, 32 k-points) on 16 vCPUs (AMD EPYC), summing to 28 min.", "r²SCAN DFPT permittivity and Born charges with their ground state (14 atoms, 72 k-points, further k-points of its own for the field's response): 52 s on 16 vCPUs (AMD EPYC).", "phono3py and FourPhonon, phonon Boltzmann transport with three-phonon scattering and randomly sampled four-phonon processes, after a fit of force constants to given forces (14 atoms, 630 three-phonon q-points): 4.4 min on 16 vCPUs (AMD EPYC).", "Together these used 8.9 vCPU-hours."]}}